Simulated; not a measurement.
{"series": "Adsorption of the methylaluminium chlorides on fluorinated bixbyite In₂O₃(111), with 10.1 F per nm²", "what_changes": "the number of Cl", "about": "These values are gathered from the members' own records, and the series may have further members that aren't given here. A pair of members is compared in the methods that have both. The methods disagree on it if two put it in opposite orders, each by more than any stated margin, and it's otherwise too close to tell if one is within that margin. Signs are counted likewise. A percentage is null where the mean size is within the margin. Agreement between methods doesn't show that they're right.", "quantities": [{"quantity": "adsorption energy, in eV", "methods_and_checks": ["Plane-wave PAW DFT, with one adsorbate in a periodic slab's cell. A learned potential proposed the poses, r²SCAN+rVV10 relaxed the best, and the other functionals took its lowest structure, which they relaxed again on metals and left as it was elsewhere, so another form may be lower in them. Each value is for the lowest structure found in which the adsorbate stays whole, counted from the clean slab and the free adsorbate, and is negative for binding. A member that reacted in every start, or in effect in its lowest structure, is missing. Reactions weren't searched for and no barrier was calculated, so a member with no remark on a lower product may be only metastable too. Members can also differ in their cell, as each one's coverage shows, and unlike surfaces in their slab's thickness and in how fully they're ended."], "members": [{"member": "AlMe3", "note": "0.6 per nm²; Al bonded to the surface's F at 1.76 Å, with 1 Al–C bond much stretched; counted from the monomer, though its vapour can be largely dimers; the search also met a lower product of a reaction, at -4.88 eV in r²SCAN+rVV10; that product may have a partly filled band, so its energy may depend more than usual on the coverage; its class is unchecked against measurements; its own record has a doubt", "rev-vdW-DF2": -1.98, "RPBE-D3": -1.78, "HSE06-D3": -2.22, "ωB97M-V": -2.18}, {"member": "AlMe2Cl", "note": "0.6 per nm²; Al bonded to the surface's F at 1.76 Å, with 1 In–F bond of the slab opened; counted from the monomer, though its vapour can be largely dimers; its class is unchecked against measurements", "r²SCAN+rVV10": -2.51, "rev-vdW-DF2": -2.15, "RPBE-D3": -1.9, "HSE06-D3": -2.52, "ωB97M-V": -2.52}, {"member": "AlCl3", "note": "0.6 per nm²; Al bonded to the surface's F at 1.72 Å, with 1 In–F bond of the slab opened; counted from the monomer, though its vapour can be largely dimers; its class is unchecked against measurements", "r²SCAN+rVV10": -2.88, "rev-vdW-DF2": -2.45, "RPBE-D3": -2.16, "HSE06-D3": -2.89, "ωB97M-V": -2.86}]}]}